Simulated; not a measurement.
{"property": "ideal shear strength", "host": "TiAl3", "host_structure": "D0₂₂", "load": "shear on (0 1 0) along [1 0 0]", "series": ["Ideal strengths of D0₂₂ TiAl3", "The ideal strength of D0₂₂ crystals in shear on (0 1 0) along [1 0 0]"], "definition": "The crystal's (0 1 0) planes, whose normal is z, are sheared evenly towards [1 0 0], which is x, with its atoms and the other five stresses relaxed. The ideal strength is the first peak of the true stress against the engineering strain, along a path that keeps the cell's periodicity and the symmetry that the load leaves. It is an upper bound for a crystal with no defects, and real ones usually fail far below it.", "method": "r²SCAN, PBEsol and RPBE each relaxed the crystal and followed its own path, in VASP 6.6.1 (a patched build), in a cell of 4 atoms with 3,087 k-points and Methfessel–Paxton smearing of 0.2 eV. All values are from plane waves to 600 eV and the PAW datasets Ti_sv_GW and Al. Stresses were corrected for the basis's Pulay stress. An optimiser of ours relaxed whatever the load's symmetry leaves free, until what was left should change the stress by about 1% or 0.02 GPa, though a point, even the peak, can be some 6% high where the crystal is about to give way. The highest point was then nudged, within that symmetry, and relaxed again more tightly. A fall of under 2% or 0.12 GPa isn't counted as a peak. The peak is the highest calculated point, so its strain can be off by half a step, and its stress can be about 2% low. The runs had no spin, and at the highest stress a start from parallel moments found no lower state. r²SCAN's path was tested near its highest stress, and further back if it was unstable there. The test took the phonons by finite displacements (Phonopy), at the 8 wavevectors of a supercell of 32 atoms with 135 k-points, and long waves in every direction from the elastic constants under that stress. It misses instabilities at other wavevectors, and any that has healed by that strain. Wavevectors are in the conventional cell's reciprocal vectors. There is no spin–orbit coupling, zero-point motion or temperature.", "known_errors": "On the cases calculated so far, the main method missed its check against published measurements, most of them taken from abstracts or at second hand: a crystal's lowest limit in shear differed from the stress at an indenter's first pop-in by 38% (1.9 GPa) at the median of 22 crystals, and was the higher in 12, and the order was right in 83% of the pairs whose measurements differ by over 30%. In a sample of cases, a finer k-mesh with less smearing moved most peaks by under 1%, but several metals' by up to 7%. Where a curve pauses, the mesh can also decide whether that pause counts as the first peak, and so change the value severalfold. Single points in a second code, our DFT code, on the same structures gave most peak stresses within 2%, and all over 1 GPa within 6%. A metal's first slope is less certain than its peak. ", "peak_stress_GPa": {"r2SCAN": 21.7, "PBEsol": 20.9, "RPBE": 18.4}, "agreement": "The methods span 3.3 GPa, or 16% of their mean size.", "strain_at_the_peak_percent": {"r2SCAN": 24.5, "PBEsol": 24.5, "RPBE": 24.5}, "how_the_path_ends": {"r2SCAN, PBEsol and RPBE": "The stress passes through a smooth peak."}, "earlier_instability": "In r²SCAN no tested phonon or long wave is clearly unstable at a strain of 21.0%, where the stress is 98% of its highest.", "peak_stress_over_modulus_under_this_load_r2SCAN": 0.155, "unstrained_crystal": {"space_group": "I4/mmm (139)", "conventional_cell_to_which_the_indices_refer": {"r2SCAN": {"a_ang": 3.821, "c_ang": 8.559}, "PBEsol": {"a_ang": 3.817, "c_ang": 8.558}, "RPBE": {"a_ang": 3.872, "c_ang": 8.676}}, "modulus_under_this_load_from_the_elastic_constants_r2SCAN_GPa": 140, "the_same_from_a_parabola_through_the_path's_first_three_points_r2SCAN_GPa": 140, "structure_r2SCAN": {"cell_ang": [[-1.911, -4.28, 1.911], [1.911, -4.28, -1.911], [1.911, 4.28, 1.911]], "atoms_ang": ["Ti 0.000 0.000 0.000", "Al 0.000 -4.280 0.000", "Al 0.000 -2.140 1.911", "Al 1.911 -2.140 0.000"]}}, "path_r2SCAN": {"columns": ["strain_percent", "stress_GPa", "energy_meV_per_atom", "volume_change_percent", "strain_along_z_percent", "the_Al–Al_bond_that_stretches_most_ang"], "rows": ["0.0 | 0.0 | 0.0 | 0.0 | 0.0 | 2.702", "1.4 | 1.96 | 1.3 | 0.0 | 0.0 | 2.721", "3.5 | 4.87 | 8.3 | 0.1 | 0.2 | 2.752", "7.0 | 9.49 | 33.0 | 0.6 | 0.9 | 2.809", "10.5 | 13.7 | 72.6 | 1.4 | 1.9 | 2.871", "14.0 | 17.1 | 125.2 | 2.4 | 3.3 | 2.937", "17.5 | 19.6 | 188.0 | 3.6 | 5.0 | 3.007", "21.0 | 21.3 | 257.6 | 5.0 | 6.9 | 3.079", "24.5 | 21.7 | 330.0 | 6.4 | 8.9 | 3.156", "28.0 | 21.0 | 400.9 | 8.0 | 11.2 | 3.237"]}, "tests_of_stability_r2SCAN": {"columns": ["strain_percent", "lowest_phonon", "stiffness_of_the_softest_long_wave_GPa"], "rows": ["21.0 | 2.30 THz at q = (0.5, -0.5, 0) | 20.1"]}, "path_PBEsol_strain_percent_and_stress_GPa": "0.0 0.0; 1.4 1.88; 3.5 4.68; 7.0 9.12; 10.5 13.1; 14.0 16.4; 17.5 18.8; 21.0 20.4; 24.5 20.9; 28.0 20.3", "path_RPBE_strain_percent_and_stress_GPa": "0.0 0.0; 1.4 1.69; 3.5 4.19; 7.0 8.16; 10.5 11.7; 14.0 14.6; 17.5 16.7; 21.0 18.1; 24.5 18.4; 28.0 17.7", "at_the_highest_stress_r2SCAN": {"space_group": "C2/m (12)", "stresses_xx_yy_zz_yz_xz_xy_GPa_tension_positive": [0.01, -0.01, -0.01, 0.0, 21.7, 0.0], "bonds_in_the_cell_with_their_lengths_unstrained_and_here_ang": ["2 Ti–Al: 2.70 to 3.16", "2 Al–Al: 2.70 to 3.16", "4 Al–Al: 2.87 to 3.00", "4 Ti–Al: 2.87 to 2.99", "4 Ti–Al: 2.87 to 2.84", "4 Al–Al: 2.87 to 2.83", "2 Ti–Al: 2.70 to 2.53", "2 Al–Al: 2.70 to 2.53"], "structure": {"cell_ang": [[-1.436, -4.195, 2.081], [1.436, -4.195, -2.081], [2.373, 4.195, 2.081]], "atoms_ang": ["Ti 0.000 0.000 0.000", "Al 0.000 -4.195 0.000", "Al 0.468 -2.092 2.081", "Al 1.905 -2.103 0.000"]}}, "run_times": ["r²SCAN relaxation of the crystal, in VASP (4 atoms): 1,099 s on 16 vCPUs (AMD EPYC).", "r²SCAN relaxations along the path, in VASP, 3 runs (4 atoms): 1,245 to 1,410 s each on 16 vCPUs (AMD EPYC, Intel Xeon).", "r²SCAN single point at the peak, and a trial of moments, in VASP (4 atoms): 1,963 s on 16 vCPUs (AMD EPYC).", "r²SCAN phonons and stiffness of the unstrained crystal, in VASP (32 atoms): 3,441 s on 32 vCPUs (AMD EPYC).", "r²SCAN phonons and stiffness of the strained crystal, in VASP (32 atoms): 11,433 s on 32 vCPUs (AMD EPYC).", "PBEsol relaxation of the crystal, in VASP (4 atoms): 74 s on 16 vCPUs (AMD EPYC).", "PBEsol relaxations along the path, in VASP (4 atoms): 987 s on 16 vCPUs (AMD EPYC).", "RPBE relaxation of the crystal, in VASP (4 atoms): 87 s on 16 vCPUs (AMD EPYC).", "RPBE relaxations along the path, in VASP, 2 runs (4 atoms): 474 to 1,261 s each on 16 vCPUs (Intel Xeon)."]}